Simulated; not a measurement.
{"formula": "Fr2O", "space_group": "R-3m", "property": "relaxed structure and formation energy", "method": {"name": "r²SCAN+rVV10", "program": "our DFT code", "known_error": "On layered crystals in our tests, it missed measured formation enthalpies by 0.08 eV per atom and volumes by 1.9% on average."}, "notes": ["The values with spin–orbit coupling rest on a further run, with no atom moved. All the others leave it out. In our tests on six compounds, our DFT code and VASP differed by 0.01 eV per atom on average in the coupling's effect on the formation energy.", "The hull is built from a list of measured and predicted phases of these elements, in the same method. Most of those were relaxed by a learned potential and then loosely by DFT, which in a few left the potential's cell as it was.", "The formation energy is relative to bcc Fr (a calculated form, as the solid has never been made) and O₂ molecules.", "Nearly all the compounds of Fr from which the hull is built are copies of like elements' compounds, so a missing competing phase is likelier than usual.", "Francium has no stable isotope, so this crystal is radioactive."], "caution": "Some of these results are doubtful; see the notes after them.", "values": {"formation_energy_eV_per_atom": -1.147, "energy_above_hull_meV_per_atom": 0, "band_gap_eV": 1.05, "gap_is_direct": false, "least_direct_gap_eV": 1.63, "density_g_per_cm3": 7.4, "volume_Å3_per_atom": 34.57, "magnetic_order": "none", "formation_energy_with_spin_orbit_eV_per_atom": -1.169, "band_gap_with_spin_orbit_eV": 1.0, "least_direct_gap_with_spin_orbit_eV": 1.6, "dimensions_of_bonding": 2, "is_polar": false, "nearest_neighbours_Å": {"Fr–O": 2.89}, "neighbours": {"Fr": "3 O at 2.89 Å [FrO₃, with angles of 92°]", "O": "6 Fr at 2.89 Å [OFr₆ octahedron]"}, "lowest_mixture_of_other_formulas": [{"formula": "Fr5O2", "space_group": "C2/c", "share_of_atoms": 0.778, "formation_energy_eV_per_atom": -0.923, "structure_is_by_analogy": true}, {"formula": "Fr2O2", "space_group": "Immm", "share_of_atoms": 0.222, "formation_energy_eV_per_atom": -1.128, "structure_is_by_analogy": true}], "energy_above_that_mixture_meV_per_atom": -179}, "structure": {"cell": {"a": 4.163, "c": 20.731}, "sites": [["Fr", "6c", 0, 0, 0.2561], ["O", "3a", 0, 0, 0]], "relaxed_in": "r²SCAN+rVV10", "before_relaxation": {"source": "a guess, made by putting other elements into another crystal's structure, with its cell estimated from like compounds, by learned potentials and a fit to DFT's volumes", "space_group": "R-3m", "cell": {"a": 4.316, "c": 20.491}, "sites": [["Fr", "6c", 0, 0, 0.2572], ["O", "3a", 0, 0, 0]]}}, "notes_on_the_results": {"notes": ["DFT reaches this structure both by itself and after a learned potential has taken the relaxation's first steps. No distortion of lower symmetry was looked for, except any that an order of spins or orbitals brings, so the crystal may be unstable against one.", "The strongest bonds, judged by their lengths, form layers, and the shortest contact between those is Fr–Fr at 4.42 Å.", "Another structure of this formula, one built by analogy with a form of Rb₂O, in space group P-3m1, lies 2 meV per atom above the crystal, which counts as a tie, and has nearly the same volume.", "The relaxed crystal is itself among the listed phases, one built by analogy with a form of Cs₂O.", "No moments survive from a start with parallel spins.", "The band gap is indirect, from the zone-boundary point k = (0.5, 0, 0.5) to Γ. The least direct gap lies at Γ. Here k is in the reciprocal axes of the conventional cell.", "At its size, the gap in r²SCAN+rVV10 is typically 20 to 40% too narrow, by our tests, and can be under half the real one."]}, "run_times": {"relaxation_and_ground_state": ["The learned potential PET-MAD, first guess at the structure, which DFT may not use (3 atoms): 9 s on 4 vCPUs (AMD EPYC).", "Our DFT code, r²SCAN+rVV10 single point, 4 runs (3 atoms): from 9 s (64 k-points) to 20 s (81 k-points, spin-polarised) on 4 vCPUs, summing to 60 s.", "Our DFT code, r²SCAN+rVV10 relaxation, 3 runs (3 atoms): from 18 s (196 k-points, 2 steps) to 1.8 min (196 k-points, 13 steps) on 4 vCPUs (AMD EPYC), summing to 2.8 min.", "Our DFT code, r²SCAN+rVV10 single point with band energies, 3 runs (3 atoms, 108 k-points): from 9 s (bands at 19 k-points) to 10 s (bands at 68 k-points) on 4 vCPUs (AMD EPYC), summing to 28 s.", "Our DFT code, r²SCAN+rVV10+SOC single point with band energies (3 atoms, 64 k-points, bands at 9 k-points): 22 s on 4 vCPUs (AMD EPYC).", "Together these used 19 vCPU-minutes."]}}